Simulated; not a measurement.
{"material": "amorphous Si₆₈La₂₆Ti₆ oxynitride with 33% N", "family": "silicate, aluminate and oxynitride glasses", "design": {"Al": 0, "Mg": 0, "Sr": 0, "La": 26, "Y": 0, "Sc": 0, "Ta": 0, "Ti": 6, "nitrogen": 33}, "nominal_atomic_percent": {"Si": 26.1, "La": 9.98, "Ti": 2.3, "O": 41.28, "N": 20.33}, "method": "One small cell of this glass, which a learned potential quenched from the melt. r²SCAN in the DFT code relaxed the atoms without spin, in a cell whose volume the potential had set, and HSE06 was run on the result. A gap lies between a cell's highest filled and lowest empty levels at Γ, so tail and defect states count. The formation energy is from the elements' crystals and O₂ and N₂ molecules, with no correction. The quench is many orders of magnitude faster than any real melt's, and the glass has no hydrogen or pores, so a deposited film may be denser or lighter. This composition may crystallise, unmix or lose nitrogen when it is really melted.", "check_against_measurements": "None of these values has been checked against measurements.", "atoms_in_the_cell": {"La": 8, "N": 16, "O": 34, "Si": 21, "Ti": 2}, "shows_crystalline_order": false, "formation_energy_ev_per_atom": -2.471, "r2scan_gap_ev": 2.44, "hse06_gap_ev": 3.541, "relaxation": {"converged": true, "steps": 9, "energy_change_ev": -0.215, "largest_force_left_ev_per_angstrom": 0.055}, "structure_from_the_learned_potential": {"cubic_cell_side_angstrom": 10.363, "positions_angstrom": {"La": [[5.004, 3.938, 6.985], [0.436, 1.959, 3.519], [3.468, 4.918, 2.926], [1.369, 8.347, 8.221], [7.02, 8.298, 5.854], [0.931, 2.071, 8.329], [5.442, 1.419, 0.673], [8.338, 5.082, 7.926]], "N": [[5.851, 5.482, 2.852], [6.424, 0.677, 5.082], [9.686, 4.907, 2.291], [5.711, 8.095, 3.792], [3.67, 7.554, 6.921], [7.17, 3.208, 6.924], [2.524, 3.664, 7.006], [9.569, 2.139, 1.366], [8.981, 6.331, 4.887], [0.066, 7.378, 0.075], [3.075, 7.612, 9.908], [1.405, 6.204, 6.017], [7.201, 0.816, 2.253], [3.8, 9.395, 1.947], [2.849, 7.653, 4.035], [9.236, 1.512, 7.798]], "O": [[7.543, 10.046, 7.467], [2.411, 0.232, 8.128], [9.758, 4.396, 10.171], [2.16, 3.455, 4.211], [2.344, 1.535, 2.112], [0.378, 7.126, 2.894], [7.393, 3.723, 1.161], [0.416, 8.43, 5.16], [3.896, 5.41, 5.189], [1.32, 1.593, 5.788], [8.674, 1.662, 4.606], [7.212, 5.89, 9.724], [4.772, 10.35, 7.003], [1.711, 5.71, 8.631], [5.731, 7.906, 8.841], [4.033, 2.084, 5.538], [8.033, 7.145, 2.537], [4.463, 1.977, 8.781], [7.784, 0.777, 10.044], [3.932, 10.074, 4.481], [9.791, 9.672, 9.148], [2.327, 5.281, 0.686], [1.279, 9.711, 3.062], [1.984, 9.844, 0.388], [9.604, 7.306, 7.277], [6.666, 3.043, 3.66], [4.403, 9.982, 9.718], [9.415, 9.791, 1.324], [4.314, 5.573, 8.836], [7.889, 8.413, 10.107], [5.867, 7.537, 1.092], [0.013, 4.203, 7.318], [6.105, 6.255, 6.965], [4.893, 3.338, 1.76]], "Si": [[3.05, 6.75, 5.577], [8.532, 0.814, 1.217], [6.692, 7.353, 10.061], [2.468, 2.698, 5.621], [8.517, 0.252, 8.629], [6.296, 3.981, 2.369], [7.212, 1.486, 3.796], [4.183, 8.749, 3.541], [1.24, 8.236, 3.759], [1.433, 4.932, 7.174], [9.052, 3.73, 1.177], [3.998, 0.488, 8.339], [9.422, 8.696, 0.121], [2.309, 10.331, 1.932], [6.372, 7.046, 2.606], [2.944, 6.006, 9.69], [4.882, 6.914, 7.874], [9.259, 6.299, 3.233], [4.806, 0.614, 5.487], [3.451, 8.987, 0.299], [10.213, 6.975, 5.803]], "Ti": [[0.385, 5.77, 0.761], [7.882, 1.638, 6.451]]}}, "structure_relaxed_by_dft": {"cubic_cell_side_angstrom": 10.363, "positions_angstrom": {"La": [[5.022, 3.965, 6.888], [0.463, 1.881, 3.589], [3.459, 4.838, 2.903], [1.372, 8.319, 8.164], [7.103, 8.246, 5.837], [0.968, 2.132, 8.38], [5.463, 1.371, 0.658], [8.344, 5.006, 8.007]], "N": [[5.818, 5.464, 2.791], [6.437, 0.727, 5.122], [9.733, 4.971, 2.179], [5.73, 8.07, 3.782], [3.664, 7.548, 6.917], [7.137, 3.156, 6.989], [2.553, 3.707, 7.014], [9.581, 2.122, 1.462], [8.967, 6.379, 4.803], [10.334, 7.307, 0.023], [3.03, 7.623, 9.883], [1.404, 6.258, 6.031], [7.201, 0.812, 2.293], [3.793, 9.39, 1.961], [2.844, 7.699, 4.049], [9.26, 1.591, 7.864]], "O": [[7.593, 10.085, 7.479], [2.375, 0.185, 8.147], [9.748, 4.275, 10.127], [2.099, 3.457, 4.241], [2.386, 1.556, 2.128], [0.372, 7.212, 2.875], [7.415, 3.715, 1.176], [0.398, 8.459, 5.177], [3.89, 5.438, 5.136], [1.339, 1.591, 5.855], [8.696, 1.664, 4.635], [7.191, 5.891, 9.738], [4.742, 0.036, 7.016], [1.692, 5.713, 8.642], [5.71, 7.9, 8.832], [4.023, 2.109, 5.507], [8.008, 7.116, 2.449], [4.387, 1.964, 8.821], [7.818, 0.779, 10.073], [3.971, 10.081, 4.487], [9.796, 9.643, 9.153], [2.378, 5.253, 0.65], [1.284, 9.764, 3.084], [1.979, 9.87, 0.414], [9.504, 7.295, 7.213], [6.762, 3.092, 3.701], [4.39, 9.964, 9.721], [9.411, 9.76, 1.342], [4.32, 5.576, 8.816], [7.838, 8.431, 10.115], [5.813, 7.529, 1.078], [0.02, 4.243, 7.291], [6.117, 6.244, 6.955], [4.93, 3.225, 1.851]], "Si": [[3.055, 6.763, 5.554], [8.533, 0.802, 1.266], [6.653, 7.345, 10.057], [2.459, 2.717, 5.647], [8.569, 0.291, 8.645], [6.316, 3.955, 2.387], [7.231, 1.51, 3.826], [4.215, 8.756, 3.551], [1.234, 8.279, 3.776], [1.442, 4.954, 7.152], [9.061, 3.697, 1.191], [3.949, 0.481, 8.358], [9.378, 8.68, 0.12], [2.329, 10.361, 1.942], [6.353, 7.027, 2.576], [2.965, 6.005, 9.67], [4.888, 6.91, 7.855], [9.28, 6.349, 3.148], [4.818, 0.644, 5.503], [3.425, 8.987, 0.302], [10.185, 6.972, 5.774]], "Ti": [[0.388, 5.691, 0.621], [7.902, 1.642, 6.473]]}}, "run_times": ["a learned potential's quench at 7 K/ps in LAMMPS, 4 melts to a run, 4 runs (399 to 401 atoms): 4,222 to 4,498 s each on 4 vCPUs (AMD EPYC).", "a learned potential's quench of 6 small cells in LAMMPS (78 atoms): 209 s on 4 vCPUs (AMD EPYC).", "r²SCAN relaxation, 6 runs (78 to 81 atoms): 43 to 143 s each on 16 vCPUs (AMD EPYC, Intel Xeon).", "r²SCAN single point, 6 runs (78 to 81 atoms): 8 to 19 s each on 16 vCPUs (AMD EPYC, Intel Xeon).", "HSE06 single point, 6 runs (78 to 81 atoms): 13 to 33 s each on 16 vCPUs (AMD EPYC, Intel Xeon)."]}